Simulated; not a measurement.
{"material": "Pnnm FeSe₂(101) on Fd-3m Ge(110)", "family": "junctions of semiconductors and insulators", "design": {"substrate": "Ge", "film": "FeSe2", "fit": 1}, "method": "One abrupt interface between two stoichiometric slabs in vacuum, at 0 K, with the film strained to the substrate. Indices are on the axes of each space group's standard setting. Each crystal was relaxed beforehand in r²SCAN+rVV10 in VASP. The learned potential PET-MAD ranked its faces and endings, and with D3 chose the arrangement, and but for magnetic metals and some other magnets set the film's thinning and inner displacements and each slab's far face, which DFT holds as they are. r²SCAN+rVV10 in our DFT code (PAW, 480 eV, dipole correction) relaxed up to 6 Å on each side of the interface, and the same atoms of each slab alone, for up to three pairs of endings. The values are those of the pair with the highest work of separation less the cost of its two cuts, which is the potential's less what the bare slabs gain in DFT. Band edges are those of the unstrained bulk crystals in HSE06, plus any spin–orbit shift, lined up by the atoms' potentials in each slab's middle, and followed to the interface along any field there. The spin–orbit shifts of Ge and FeSe₂ are from r²SCAN in VASP. A bare slab's levels follow its field only until a band edge reaches the Fermi level, but the dipole follows it all the way, as the joined cell's levels do.", "check_against_measurements": {"summary": "The valence offsets were compared with published measurements on 103 pairs, whatever face was measured, and the conduction offsets on 40, many of them derived from measured gaps. They were 0.91 and 0.93 eV off (root mean square). Half of the valence offsets were within 0.38 eV, but 19 missed by over 1 eV, and the worst by 3.9 eV. Sorted afterwards, those with a face that is said to be made neutral by a partly filled plane, or with a warning of a field, did no better than predicting no change, and those with a gap of over 6 eV were about 1.2 eV off. The work and the dipole are unchecked. About a fifth of the library was added after this comparison: most of its magnets, ordered alloys and semimetals, every crystal of over 24 atoms, and those with Pr, Nd or a noble gas.", "properties": {"valence offset": {"bar": "missed, with a mean error in a change of 0.92 eV, against a bar of 0.35 and 1.76 for predicting no change", "least_change_taken_as_resolved": "0.95 eV"}, "conduction offset": {"bar": "missed, with a mean error in a change of 0.70 eV, against a bar of 0.35 and 1.42 for predicting no change", "least_change_taken_as_resolved": "0.95 eV"}}}, "known_limit": "Our DFT code often warns that a k-mesh, which is shifted off Γ, lacks the crystal's symmetry. For 107 bulk crystals with that warning, the HSE06 gaps were within 0.1 eV of VASP's. Its effect on the slabs is untested.", "warnings": ["Nothing tests how far the two crystals would react in time, or whether this interface could be grown. Other faces, endings or oxygen contents can give very different values."], "caution": "Some of these results are doubtful; see the notes after them.", "substrate": {"formula": "Ge", "space_group": "Fd-3m", "lattice_lengths_A": [5.658, 5.658, 5.658], "face": "(110)", "cells_in_the_ending": 1, "outer_planes_before_relaxing": "Ge₂, Ge₂ at 2.0 Å", "hse06_gap_eV": 0.67, "r2scan_rvv10_gap_without_spin_orbit_coupling_eV": 0.44, "spin_orbit_coupling_included": true, "bare_ionisation_energy_eV": 4.73, "bare_electron_affinity_eV": 4.06}, "film": {"formula": "FeSe2", "space_group": "Pnnm", "lattice_lengths_A": [4.77, 5.745, 3.572], "face": "(101)", "cells_in_the_ending": 1, "outer_planes_before_relaxing": "Se₂, Fe₂ at 0.6 Å, Se₂ at 1.2 Å, Se₂ at 2.9 Å", "on_the_relaxed_bare_face": "each element's outermost atom lies at a depth of 0.0 Å for Se and 0.7 Å for Fe", "note": "The lattice lengths are the unstrained crystal's, and the bare levels the strained film's.", "hse06_gap_eV": 1.55, "r2scan_rvv10_gap_without_spin_orbit_coupling_eV": 0.79, "spin_orbit_coupling_included": true, "bare_ionisation_energy_eV": 5.47, "bare_electron_affinity_eV": 3.91}, "fit": "2 cells of FeSe₂(101) on 3 of Ge(110), with [010] along [001], in 67.9 Å² and 168 atoms; the film is strained by +0.7% and −1.5% in the plane and +0.3% along its normal", "values": {"valence_offset_eV": -0.75, "conduction_offset_eV": 0.14, "work_of_separation_J_per_m2": 1.34, "shortest_distance_across_A": 2.39, "interface_dipole_eV": 0.03, "alignment": "between types I and II, as the two conduction edges are nearly level"}, "standard_errors": {}, "definitions": {"valence_offset_eV": "The film's valence edge less the substrate's.", "conduction_offset_eV": "The film's conduction edge less the substrate's.", "work_of_separation_J_per_m2": "The energy to part the interface into two relaxed slabs, with the film still strained.", "shortest_distance_across_A": "The shortest distance between an atom of the substrate and one of the film.", "interface_dipole_eV": "How far joining raises the film's levels against the substrate's, from where a common vacuum level puts them."}, "search": ["the learned potential PET-MAD, with D3's dispersion, relaxed 32 placings, and has a work of separation of 1.34 J/m² for this one", "Ge ends, before relaxing and in one cell of its face, in Ge₂, Ge₂ at 2.0 Å", "FeSe₂ ends, before relaxing and in one cell of its face, in Se₂, Fe₂ at 0.6 Å, Se₂ at 1.2 Å, Se₂ at 2.9 Å", "the far face of Ge, away from the interface, is capped with hydrogen, which the count of atoms includes"], "other_endings": [], "bonding": "shortest distance across 2.39 Å (Fe–Ge, the film's atom first); contacts within 1.17 times their covalent radii and 0.7 Å of both atoms' shortest: Fe–Ge 4.4 per nm² at 2.39–2.65 Å, Se–Ge 4.4 per nm² at 2.48–2.68 Å", "structure": {"cell_A": [[0.0, 5.658, 0.0], [-12.002, 0.0, 0.0], [0.0, 0.0, 57.6]], "symbols": "Ge Ge Ge Ge Ge Ge Ge Ge Ge Ge Ge Ge Ge Ge Ge Ge Ge Ge Ge Ge Ge Ge H H Ge Ge Ge Ge Ge Ge Ge Ge Ge Ge Ge Ge Ge Ge Ge Ge Ge Ge Ge Ge Ge Ge H H Ge Ge Ge Ge Ge Ge Ge Ge Ge Ge Ge Ge Ge Ge Ge Ge Ge Ge Ge Ge Ge Ge H H Se Se Fe Fe Se Se Se Se Fe Fe Se Se Se Se Fe Fe Se Se Se Se Fe Fe Se Se Se Se Fe Fe Se Se Se Se Fe Fe Se Se Se Se Fe Fe Se Se Se Se Fe Fe Se Se Se Se Fe Fe Se Se Se Se Fe Fe Se Se Se Se Fe Fe Se Se Se Se Fe Fe Se Se Se Se Fe Fe Se Se Se Se Fe Fe Se Se Se Se Fe Fe Se Se Se Se Fe Fe Se Se", "substrate_atoms": 72, "positions_from_the_learned_potential_A": [[-6.0, 4.23, 7.91], [-8.0, 2.85, 7.91], [-8.0, 1.42, 9.88], [-6.0, 0.0, 9.88], [-6.0, 4.25, 11.88], [-8.0, 2.83, 11.88], [-8.0, 1.41, 13.88], [-6.0, 5.66, 13.88], [-6.0, 4.24, 15.88], [-8.0, 2.83, 15.88], [-8.0, 1.41, 17.89], [-6.0, 0.0, 17.89], [-6.0, 4.24, 19.89], [-8.0, 2.83, 19.89], [-8.0, 1.41, 21.89], [-6.0, 5.66, 21.89], [-5.96, 4.26, 23.91], [-7.99, 2.85, 23.86], [-8.01, 1.33, 25.77], [-5.97, 0.06, 25.89], [-6.13, 4.5, 28.0], [-7.79, 2.77, 27.68], [-6.0, 5.14, 6.66], [-7.99, 1.94, 6.67], [-2.0, 4.23, 7.91], [-4.0, 2.85, 7.91], [-4.0, 1.42, 9.88], [-2.0, 0.0, 9.88], [-2.0, 4.25, 11.88], [-4.0, 2.83, 11.88], [-4.0, 1.41, 13.88], [-2.0, 5.66, 13.88], [-2.0, 4.24, 15.88], [-4.0, 2.83, 15.88], [-4.0, 1.41, 17.89], [-2.0, 0.0, 17.89], [-2.0, 4.24, 19.89], [-4.0, 2.83, 19.89], [-4.0, 1.41, 21.89], [-2.0, 5.66, 21.89], [-2.04, 4.28, 23.94], [-3.99, 2.8, 23.93], [-4.03, 1.56, 26.06], [-2.06, 0.04, 25.97], [-1.93, 4.36, 28.03], [-4.07, 3.07, 28.09], [-2.0, 5.14, 6.66], [-3.99, 1.94, 6.67], [-10.0, 4.23, 7.91], [-12.0, 2.85, 7.91], [-12.0, 1.42, 9.88], [-10.0, 0.0, 9.88], [-10.0, 4.25, 11.88], [-12.0, 2.83, 11.88], [0.0, 1.41, 13.88], [-10.0, 5.66, 13.88], [-10.0, 4.24, 15.88], [0.0, 2.83, 15.88], [0.0, 1.41, 17.89], [-10.0, 0.0, 17.89], [-10.0, 4.24, 19.89], [0.0, 2.83, 19.89], [0.0, 1.41, 21.89], [-10.0, 5.66, 21.89], [-10.01, 4.2, 23.84], [-0.03, 2.83, 23.88], [-11.99, 1.3, 25.8], [-9.99, 5.55, 25.86], [-9.93, 4.05, 27.85], [-0.09, 2.8, 27.7], [-10.0, 5.14, 6.66], [-11.99, 1.94, 6.67], [-2.29, 4.36, 50.94], [-11.29, 3.01, 50.93], [-1.42, 2.35, 50.2], [-4.42, 5.03, 50.2], [-0.63, 0.19, 49.82], [-3.63, 1.52, 49.82], [-4.34, 4.36, 48.08], [-1.34, 3.02, 48.08], [-3.49, 2.27, 47.51], [-0.49, 5.1, 47.51], [-2.66, 0.19, 46.9], [-11.67, 1.53, 46.9], [-0.46, 4.37, 45.26], [-3.46, 3.01, 45.26], [-11.64, 2.28, 44.65], [-2.64, 5.1, 44.65], [-10.82, 0.18, 44.04], [-1.82, 1.54, 44.04], [-2.62, 4.37, 42.4], [-11.62, 3.01, 42.4], [-1.8, 2.28, 41.78], [-10.79, 5.1, 41.79], [-0.97, 0.18, 41.17], [-3.97, 1.54, 41.17], [-10.77, 4.37, 39.53], [-1.77, 3.01, 39.53], [-3.95, 2.28, 38.92], [-0.95, 5.1, 38.92], [-3.13, 0.18, 38.31], [-0.13, 1.54, 38.3], [-0.93, 4.37, 36.67], [-3.93, 3.01, 36.66], [-0.11, 2.28, 36.05], [-3.1, 5.1, 36.05], [-11.28, 0.18, 35.44], [-2.28, 1.54, 35.44], [-3.08, 4.38, 33.81], [-0.08, 3.01, 33.8], [-2.26, 2.29, 33.18], [-11.25, 5.09, 33.17], [-1.43, 0.19, 32.58], [-10.41, 1.52, 32.58], [-11.26, 4.31, 30.93], [-2.27, 3.04, 30.94], [-4.41, 2.29, 30.33], [-1.47, 5.11, 30.31], [-3.61, 0.23, 29.77], [-0.52, 1.49, 29.78], [-8.29, 4.36, 50.94], [-5.29, 3.01, 50.93], [-7.42, 2.35, 50.2], [-10.42, 5.03, 50.2], [-6.63, 0.19, 49.82], [-9.63, 1.52, 49.82], [-10.34, 4.36, 48.08], [-7.34, 3.02, 48.08], [-9.49, 2.27, 47.51], [-6.49, 5.1, 47.51], [-8.66, 0.19, 46.9], [-5.66, 1.53, 46.9], [-6.46, 4.37, 45.26], [-9.46, 3.01, 45.26], [-5.64, 2.28, 44.65], [-8.64, 5.1, 44.65], [-4.82, 0.18, 44.04], [-7.82, 1.54, 44.04], [-8.62, 4.37, 42.4], [-5.62, 3.01, 42.4], [-7.8, 2.28, 41.78], [-4.79, 5.1, 41.79], [-6.97, 0.18, 41.17], [-9.98, 1.54, 41.17], [-4.77, 4.37, 39.53], [-7.77, 3.01, 39.53], [-9.95, 2.28, 38.92], [-6.95, 5.1, 38.92], [-9.13, 0.18, 38.31], [-6.13, 1.54, 38.3], [-6.93, 4.37, 36.67], [-9.93, 3.01, 36.66], [-6.11, 2.28, 36.05], [-9.1, 5.1, 36.05], [-5.28, 0.18, 35.44], [-8.29, 1.54, 35.44], [-9.08, 4.37, 33.79], [-6.08, 3.01, 33.81], [-8.25, 2.28, 33.18], [-5.25, 5.11, 33.21], [-7.43, 0.18, 32.56], [-4.45, 1.55, 32.6], [-5.2, 4.38, 30.98], [-8.21, 3.03, 30.94], [-10.42, 2.21, 30.39], [-7.31, 5.14, 30.28], [-9.48, 0.13, 29.65], [-6.58, 1.56, 29.71]], "relaxed_positions_A": [[-6.0, 4.23, 7.91], [-8.0, 2.85, 7.91], [-8.0, 1.42, 9.88], [-6.0, 0.0, 9.88], [-6.0, 4.25, 11.88], [-8.0, 2.83, 11.88], [-8.0, 1.41, 13.88], [-6.0, 5.66, 13.88], [-6.0, 4.24, 15.88], [-8.0, 2.83, 15.88], [-8.0, 1.41, 17.89], [-6.0, 0.0, 17.89], [-6.0, 4.24, 19.89], [-8.0, 2.83, 19.89], [-8.0, 1.41, 21.89], [-6.0, 5.66, 21.89], [-5.97, 4.25, 23.9], [-7.99, 2.85, 23.85], [-8.03, 1.32, 25.76], [-5.97, 0.05, 25.87], [-6.12, 4.54, 27.99], [-7.75, 2.83, 27.63], [-6.0, 5.14, 6.66], [-7.99, 1.94, 6.67], [-2.0, 4.23, 7.91], [-4.0, 2.85, 7.91], [-4.0, 1.42, 9.88], [-2.0, 0.0, 9.88], [-2.0, 4.25, 11.88], [-4.0, 2.83, 11.88], [-4.0, 1.41, 13.88], [-2.0, 5.66, 13.88], [-2.0, 4.24, 15.88], [-4.0, 2.83, 15.88], [-4.0, 1.41, 17.89], [-2.0, 0.0, 17.89], [-2.0, 4.24, 19.89], [-4.0, 2.83, 19.89], [-4.0, 1.41, 21.89], [-2.0, 5.66, 21.89], [-2.03, 4.27, 23.93], [-3.99, 2.8, 23.93], [-4.03, 1.57, 26.05], [-2.08, 0.04, 25.97], [-1.94, 4.38, 28.03], [-4.08, 3.08, 28.08], [-2.0, 5.14, 6.66], [-3.99, 1.94, 6.67], [-10.0, 4.23, 7.91], [-12.0, 2.85, 7.91], [-12.0, 1.42, 9.88], [-10.0, 0.0, 9.88], [-10.0, 4.25, 11.88], [-12.0, 2.83, 11.88], [0.0, 1.41, 13.88], [-10.0, 5.66, 13.88], [-10.0, 4.24, 15.88], [0.0, 2.83, 15.88], [0.0, 1.41, 17.89], [-10.0, 0.0, 17.89], [-10.0, 4.24, 19.89], [0.0, 2.83, 19.89], [0.0, 1.41, 21.89], [-10.0, 5.66, 21.89], [-10.01, 4.19, 23.83], [-0.02, 2.82, 23.88], [-11.99, 1.29, 25.8], [-10.0, 5.53, 25.86], [-9.91, 4.02, 27.85], [-0.11, 2.82, 27.68], [-10.0, 5.14, 6.66], [-11.99, 1.94, 6.67], [-2.28, 4.38, 50.92], [-11.28, 3.04, 50.92], [-1.41, 2.37, 50.19], [-4.41, 5.05, 50.19], [-0.63, 0.21, 49.81], [-3.63, 1.55, 49.8], [-4.33, 4.38, 48.06], [-1.33, 3.04, 48.06], [-3.49, 2.3, 47.5], [-0.48, 5.12, 47.5], [-2.66, 0.21, 46.88], [-11.66, 1.55, 46.88], [-0.46, 4.39, 45.25], [-3.46, 3.03, 45.25], [-11.64, 2.3, 44.64], [-2.63, 5.13, 44.64], [-10.81, 0.21, 44.02], [-1.81, 1.57, 44.02], [-2.61, 4.39, 42.38], [-11.61, 3.03, 42.38], [-1.79, 2.3, 41.77], [-10.79, 5.13, 41.77], [-0.97, 0.21, 41.16], [-3.97, 1.57, 41.16], [-10.77, 4.39, 39.52], [-1.77, 3.03, 39.51], [-3.95, 2.3, 38.9], [-0.94, 5.13, 38.9], [-3.12, 0.21, 38.29], [-0.12, 1.57, 38.29], [-0.92, 4.39, 36.65], [-3.92, 3.03, 36.65], [-0.1, 2.3, 36.04], [-3.1, 5.13, 36.04], [-11.28, 0.21, 35.42], [-2.28, 1.57, 35.42], [-3.08, 4.4, 33.8], [-0.08, 3.03, 33.78], [-2.25, 2.31, 33.17], [-11.26, 5.12, 33.16], [-1.43, 0.21, 32.56], [-10.4, 1.54, 32.56], [-11.26, 4.34, 30.94], [-2.27, 3.07, 30.94], [-4.4, 2.32, 30.33], [-1.46, 5.14, 30.29], [-3.62, 0.27, 29.7], [-0.51, 1.5, 29.74], [-8.28, 4.38, 50.92], [-5.28, 3.04, 50.92], [-7.42, 2.37, 50.19], [-10.42, 5.05, 50.19], [-6.63, 0.21, 49.81], [-9.63, 1.55, 49.8], [-10.33, 4.38, 48.06], [-7.33, 3.04, 48.06], [-9.49, 2.3, 47.5], [-6.48, 5.12, 47.5], [-8.66, 0.21, 46.88], [-5.66, 1.55, 46.88], [-6.46, 4.39, 45.25], [-9.46, 3.03, 45.25], [-5.64, 2.3, 44.64], [-8.63, 5.13, 44.64], [-4.81, 0.21, 44.02], [-7.82, 1.57, 44.02], [-8.61, 4.39, 42.38], [-5.61, 3.03, 42.38], [-7.79, 2.3, 41.77], [-4.79, 5.13, 41.77], [-6.97, 0.21, 41.16], [-9.97, 1.57, 41.16], [-4.77, 4.39, 39.52], [-7.77, 3.03, 39.51], [-9.95, 2.3, 38.9], [-6.94, 5.13, 38.9], [-9.12, 0.21, 38.29], [-6.13, 1.57, 38.29], [-6.92, 4.39, 36.65], [-9.92, 3.03, 36.65], [-6.1, 2.3, 36.04], [-9.1, 5.13, 36.04], [-5.28, 0.21, 35.42], [-8.28, 1.57, 35.42], [-9.08, 4.39, 33.78], [-6.08, 3.04, 33.8], [-8.26, 2.3, 33.16], [-5.25, 5.13, 33.2], [-7.42, 0.21, 32.55], [-4.44, 1.57, 32.57], [-5.18, 4.42, 30.97], [-8.18, 3.05, 30.92], [-10.4, 2.24, 30.35], [-7.3, 5.16, 30.29], [-9.47, 0.12, 29.66], [-6.58, 1.57, 29.69]], "largest_force_eV_per_A": 0.077}, "notes_on_the_results": {"warnings": ["The comparison with measurements had no search of the whole zone, and took every spin–orbit shift from r²SCAN, so it doesn't test how the edges of FeSe₂ are found here."]}, "run_times": ["structure search with the learned potential PET-MAD and D3 (168 atoms): 228 s on 16 vCPUs (AMD EPYC).", "r²SCAN+rVV10 potentials and edges of a bulk crystal in our DFT code, 2 runs (2 to 6 atoms): 3 to 6 s each on 16 vCPUs (AMD EPYC).", "HSE06 band edges of a bulk crystal in our DFT code, 2 runs (2 to 6 atoms): 4 to 12 s each on 16 vCPUs (AMD EPYC).", "r²SCAN+rVV10 relaxation of a slab in our DFT code, 3 runs (72 to 168 atoms): 151 to 913 s each on 16 vCPUs (AMD EPYC, Intel Xeon).", "r²SCAN+rVV10 single point of a slab in our DFT code, 3 runs (72 to 168 atoms): 49 to 381 s each on 16 vCPUs (AMD EPYC, Intel Xeon).", "HSE06 band edges of Ge, at listed points and over the zone, in our DFT code (2 atoms): 8 s on 16 vCPUs (AMD EPYC).", "HSE06 band edges of FeSe₂, at listed points and over the zone, in our DFT code (6 atoms): 11 s on 16 vCPUs (AMD EPYC)."]}